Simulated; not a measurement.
{"series": "Pairs of N on a site of O with a defect on a site of Zr in monoclinic ZrO2, at the charge -1", "what_changes": "the partner", "about": "These values are gathered from the members' own records, and the series may have further members that aren't given here. A pair of members is compared in the methods that have both. The methods disagree on it if two put it in opposite orders, each by more than any stated margin, and it's otherwise too close to tell if one is within that margin. Signs are counted likewise. A percentage is null where the mean size is within the margin. Agreement between methods doesn't show that they're right.", "quantities": [{"quantity": "the relaxation volume with the Fermi level tied to the valence band's edge, in Å³", "methods_and_checks": ["Plane-wave PAW DFT, from supercells' stresses, with each method on its own lattice. Against measurements, and as a share of their mean size, HSE06 missed the volumes of 12 dopants in Si, Ge, GaAs and diamond by 20% on average, the pressure shifts of 16 levels in Si, Ge, GaAs and InP by 19%, and the traceless dipoles of 6 defects in Si and diamond by 26%, with every clear sign right. Most of those levels' shifts are largely the band's own. No other host was checked, and so no oxide or nitride."], "members": [{"member": "Ge on a site of Zr", "HSE06": 0.5, "DD-r²SCAN": 3.0, "r²SCAN": 2.7}, {"member": "Nb on a site of Zr", "HSE06": -0.2, "DD-r²SCAN": 1.7, "r²SCAN": 1.6}, {"member": "Si on a site of Zr", "HSE06": 2.5, "DD-r²SCAN": 5.8, "r²SCAN": 5.5}, {"member": "Ta on a site of Zr", "HSE06": -0.5, "DD-r²SCAN": 1.6, "r²SCAN": 0.8}, {"member": "Ti on a site of Zr", "HSE06": -3.8, "DD-r²SCAN": -2.4, "r²SCAN": -2.5}], "agreement": {"margin": 0.7, "all methods": {"on_each_member's_sign": {"agree": 2, "disagree": 0, "too_close_to_tell": 3}, "on_each_pair's_order": {"agree": 8, "disagree": 0, "too_close_to_tell": 2}}, "DD-r²SCAN against HSE06": {"on_each_member's_sign": {"agree": 2, "disagree": 0, "too_close_to_tell": 3}, "on_each_pair's_order": {"agree": 8, "disagree": 0, "too_close_to_tell": 2}, "mean_difference": 2.24, "mean_absolute_difference_as_percent_of_the_mean_size": 149.3, "mean_absolute_difference_in_changes_between_members_as_percent_of_their_mean_size": 32.4}, "r²SCAN against HSE06": {"on_each_member's_sign": {"agree": 2, "disagree": 0, "too_close_to_tell": 3}, "on_each_pair's_order": {"agree": 8, "disagree": 0, "too_close_to_tell": 2}, "mean_difference": 1.92, "mean_absolute_difference_as_percent_of_the_mean_size": 128.0, "mean_absolute_difference_in_changes_between_members_as_percent_of_their_mean_size": 31.6}}}]}